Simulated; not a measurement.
{"formula": "FrScPo2", "space_group": "P6_3/mmc", "property": "band gap", "method": {"name": "HSE06, without phonons or spin–orbit coupling, but for the values that name the coupling", "program": "dft", "known_error": "We have no test against measurement on compounds of Po or At, and in our tests on 56 of Tl, Pb or Bi, HSE06 without spin–orbit coupling missed the measured gap by 0.5 eV on average, and was usually too wide."}, "notes": ["The change that spin–orbit coupling makes to the gap is from HSE06 made self-consistent with it.", "The gap with the coupling is the one to compare with measurement.", "In our tests on 16 gaps under 4 eV, HSE06 with the coupling was 0.2 eV narrower than measured on average, and it can be 1 eV narrower in an ionic crystal.", "The remaining notes are on the crystal's structure and ground state.", "Nearly all the compounds of Fr and Po from which the hull is built are copies of like elements' compounds, so a missing competing phase is likelier than usual.", "The ground state's two gaps alone don't show whether spin–orbit coupling has inverted the bands."], "caution": "Some of these results are doubtful; see the notes after them.", "structure": {"cell": {"a": 4.432, "c": 18.246}, "sites": [["Fr", "2c", "1/3", "2/3", 0.25], ["Sc", "2a", 0, 0, 0], ["Po", "4f", "1/3", "2/3", 0.5905]], "relaxed_in": "r²SCAN+rVV10", "starting_structure": "a guess, made by putting other elements into another crystal's structure, with its cell estimated from like compounds, by learned potentials and a fit to DFT's volumes"}, "values": {"band_gap_eV": 1.34, "gap_type": "indirect", "valence_top_at": "Γ", "conduction_bottom_at": "M", "least_direct_gap_eV": 1.44, "least_direct_gap_at": "Γ", "band_gap_with_spin_orbit_eV": 0.46, "least_direct_gap_with_spin_orbit_eV": 0.55}, "ground_state": {"method": "r²SCAN+rVV10", "program": "dft", "energy_above_hull_meV_per_atom": 0, "band_gap_eV": 0.93, "band_gap_with_spin_orbit_eV": 0.15, "magnetic_order": "none"}, "notes_on_the_results": {"notes": ["In so narrow a gap the coupling may have inverted the bands, which this calculation doesn't check."]}, "run_times": {"this_property": ["HSE06 single point (8 atoms, 72 k-points): 26 s on 16 vCPUs (Intel Xeon).", "HSE06 single point with band energies, 2 runs (8 atoms): 22 s (25 k-points, bands at 3 k-points) and 80 s (50 k-points, bands at 2 k-points) on 32 vCPUs (Intel Xeon).", "HSE06+SOC single point with band energies, 2 runs (8 atoms, 50 k-points): 79 min (bands at 1 k-point) and 89 min (bands at 3 k-points) on 32 vCPUs (Intel Xeon).", "Together these used 91 vCPU-hours."]}}